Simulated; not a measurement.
{"material": "P6/mmm NbB₂(10-11) on F-43m ZnTe(110)", "family": "metals on semiconductors and insulators", "design": {"substrate": "ZnTe", "film": "NbB2", "fit": 1}, "method": "One abrupt interface between two stoichiometric slabs in vacuum, at 0 K, with the film strained to the substrate. Indices are on the axes of each space group's standard setting. Each crystal was relaxed beforehand in r²SCAN+rVV10 in VASP. The learned potential PET-MAD ranked its faces and endings, and with D3 chose the arrangement, and but for magnetic metals and some other magnets set the film's thinning and inner displacements and each slab's far face, which DFT holds as they are. r²SCAN+rVV10 in our DFT code (PAW, 480 eV, dipole correction) relaxed up to 6 Å on each side of the interface, and the same atoms of each slab alone, for up to three pairs of endings. The values are those of the pair with the highest work of separation less the cost of its two cuts, which is the potential's less what the bare slabs gain in DFT. Band edges are those of the unstrained bulk crystals in HSE06, plus any spin–orbit shift from r²SCAN in VASP, lined up by the atoms' potentials in each slab's middle, and followed to the interface along any field there.", "check_against_measurements": {"summary": "The barriers were compared with published measurements on 249 pairs, whatever face was measured and with a pair's two barriers related by its measured gap, and were 0.45 eV off for electrons and 0.53 for holes (root mean square), with the largest misses on wide gaps. Their differences between two substrates under one metal beat predicting none, though for electrons only narrowly without the gaps of over 5 eV, but those between two metals on one substrate didn't: they were 0.44 eV off against 0.38, though 70% of those measured at 0.2 eV or more had the right sign. The works were compared with those of 62 pairs, mostly from liquid drops on ceramics or glass and then raised by 28% (the median by which the solid metals' calculated surface energies exceed their liquids' measured surface tensions), and were 0.76 J/m² too high on average, most of all on nitrides, SiC and diamond, and their differences were worse than predicting none (1.04 against 0.54 J/m²). The dipole is unchecked. Where two metals' barriers were calculated to differ by 0.65 eV or more, the measured difference was typically a third of that, so a ranking of metals is the calculation's, and may not hold in real contacts. The 25 electron barriers that were calculated at 0.6 eV or less, with 1.5 eV or more for holes, were 0.5 eV too low on average. About a fifth of the library was added after this comparison: most of its magnets, ordered alloys and semimetals, every crystal of over 24 atoms, and those with Pr, Nd or a noble gas. Eleven electron barriers with those metals, seven of them Cr's, were then 0.77 eV off, or 0.43 without Cr on BN, which was 2.2 eV too low. Three more were stopped unfinished.", "properties": {"electron barrier": {"bar": "missed, with an error in a change of substrate of 0.63 eV, against a bar of 0.40 and 1.31 for predicting no change", "least_change_taken_as_resolved": "0.65 eV"}, "hole barrier": {"bar": "missed, with an error in a change of substrate of 0.80 eV, against a bar of 0.40 and 1.71 for predicting no change", "least_change_taken_as_resolved": "0.8 eV"}}, "failed": {"a barrier's change between two metals on one substrate": "an error of 0.44 eV, against a bar of 0.40 and 0.38 for predicting no change", "work of separation": "an error in a change of 1.04 J/m², against a bar of 0.45 and 0.54 for predicting no change"}}, "known_limit": "Against measurements of liquid metals on crystals with a gap, this method's works of separation did worse than predicting no change. They are those of ideal, clean faces, and can be many times the measured ones, above all on diamond, SiC and nitrides. Our DFT code often warns that a k-mesh, which is shifted off Γ, lacks the crystal's symmetry. For 107 bulk crystals with that warning, the HSE06 gaps were within 0.1 eV of VASP's. Its effect on the slabs is untested.", "warnings": ["Nothing tests how far the two crystals would react in time, or whether this interface could be grown. Other faces, endings or oxygen contents can give very different values."], "substrate": {"formula": "ZnTe", "space_group": "F-43m", "lattice_lengths_A": [6.085, 6.085, 6.085], "face": "(110)", "cells_in_the_ending": 1, "outer_planes_before_relaxing": "ZnTe, ZnTe at 2.2 Å", "on_the_relaxed_bare_face": "each element's outermost atom lies at a depth of 0.0 Å for Te and 0.7 Å for Zn", "hse06_gap_eV": 2.03, "r2scan_rvv10_gap_without_spin_orbit_coupling_eV": 1.83, "spin_orbit_coupling_included": true, "bare_ionisation_energy_eV": 5.37, "bare_electron_affinity_eV": 3.34}, "film": {"formula": "NbB2", "space_group": "P6/mmm", "lattice_lengths_A": [3.098, 3.098, 3.32], "face": "(10-11)", "cells_in_the_ending": 1, "outer_planes_before_relaxing": "B, Nb at 0.3 Å, B at 0.7 Å, B at 2.1 Å", "on_the_relaxed_bare_face": "each element's outermost atom lies at a depth of 0.0 Å for B and 0.4 Å for Nb", "note": "The lattice lengths are the unstrained crystal's, and the bare levels the strained film's.", "bare_work_function_eV": 4.41}, "fit": "4 cells of NbB₂(10-11) on 2 of ZnTe(110), with [1-210] along [001], in 52.4 Å² and 108 atoms; the film is strained by +0.8% and −1.8% in the plane and +0.5% along its normal", "values": {"electron_barrier_eV": 1.23, "hole_barrier_eV": 0.81, "work_of_separation_J_per_m2": 0.95, "shortest_distance_across_A": 2.19, "interface_dipole_eV": -0.15}, "standard_errors": {}, "definitions": {"electron_barrier_eV": "The substrate's conduction edge less the Fermi level.", "hole_barrier_eV": "The Fermi level less the substrate's valence edge.", "work_of_separation_J_per_m2": "The energy to part the interface into two relaxed slabs, with the film still strained.", "shortest_distance_across_A": "The shortest distance between an atom of the substrate and one of the film.", "interface_dipole_eV": "How far joining raises the film's levels against the substrate's, from where a common vacuum level puts them."}, "search": ["the learned potential PET-MAD, with D3's dispersion, relaxed 32 placings, and has a work of separation of 1.17 J/m² for this one", "ZnTe ends, before relaxing and in one cell of its face, in ZnTe, ZnTe at 2.2 Å", "NbB₂ ends, before relaxing and in one cell of its face, in B, Nb at 0.3 Å, B at 0.7 Å, B at 2.1 Å"], "other_endings": [], "bonding": "shortest distance across 2.19 Å (B–Zn, the film's atom first); contacts within 1.17 times their covalent radii and 0.7 Å of both atoms' shortest: B–Zn 3.8 per nm² at 2.19–2.20 Å, Nb–Te 5.7 per nm² at 2.91–3.03 Å", "structure": {"cell_A": [[0.0, 6.085, 0.0], [-8.606, 0.0, 0.0], [0.0, 0.0, 44.8]], "symbols": "Zn Te Zn Te Zn Te Zn Te Zn Te Zn Te Zn Te Zn Te Zn Te Zn Te Zn Te Zn Te Zn Te Zn Te Zn Te Zn Te Zn Te Zn Te B Nb B B Nb B B Nb B B Nb B B Nb B B Nb B B Nb B B Nb B B Nb B B Nb B B Nb B B Nb B B Nb B B Nb B B Nb B B Nb B B Nb B B Nb B B Nb B B Nb B B Nb B B Nb B B Nb B B Nb B", "substrate_atoms": 36, "positions_from_the_learned_potential_A": [[-4.31, 5.62, 7.82], [-2.15, 4.4, 7.09], [-2.15, 3.06, 9.35], [-4.31, 1.53, 9.45], [-4.3, 6.07, 11.6], [-2.15, 4.55, 11.56], [-2.15, 3.04, 13.72], [-4.3, 1.52, 13.72], [-4.3, 0.0, 15.87], [-2.15, 4.56, 15.87], [-2.15, 3.04, 18.03], [-4.3, 1.52, 18.03], [-4.32, 0.08, 20.23], [-2.18, 4.62, 20.13], [-2.14, 3.02, 22.15], [-4.26, 1.51, 22.48], [-4.32, 5.88, 24.57], [-2.01, 4.49, 24.4], [-0.01, 5.62, 7.82], [-6.46, 4.4, 7.09], [-6.46, 3.06, 9.35], [-0.0, 1.53, 9.45], [-8.61, 6.07, 11.6], [-6.45, 4.55, 11.56], [-6.45, 3.04, 13.72], [0.0, 1.52, 13.72], [0.0, 0.0, 15.87], [-6.45, 4.56, 15.87], [-6.45, 3.04, 18.03], [0.0, 1.52, 18.03], [-8.59, 6.05, 20.14], [-6.42, 4.57, 20.16], [-6.44, 2.97, 22.25], [-0.02, 1.53, 22.26], [-8.6, 0.44, 24.64], [-6.62, 4.7, 24.19], [-7.99, 4.46, 37.71], [-6.19, 2.94, 37.32], [-0.02, 2.94, 37.3], [-1.12, 2.94, 35.67], [-7.88, 4.46, 35.32], [-1.7, 4.46, 34.98], [-7.14, 2.94, 33.58], [-0.96, 2.94, 33.23], [-7.68, 4.46, 32.88], [-0.21, 4.46, 31.48], [-6.93, 2.94, 31.14], [-0.75, 2.93, 30.78], [-6.19, 4.46, 29.4], [-0.01, 4.46, 29.07], [-6.76, 2.93, 28.69], [-7.88, 2.93, 27.13], [-6.01, 4.44, 27.0], [-8.43, 4.45, 26.71], [-3.68, 5.98, 37.71], [-1.89, 4.46, 37.32], [-4.32, 4.46, 37.3], [-5.43, 4.46, 35.67], [-3.58, 5.98, 35.32], [-6.0, 5.98, 34.98], [-2.83, 4.46, 33.58], [-5.26, 4.46, 33.23], [-3.38, 5.98, 32.88], [-4.51, 5.98, 31.48], [-2.62, 4.46, 31.13], [-5.06, 4.46, 30.79], [-1.88, 5.99, 29.38], [-4.31, 5.98, 29.06], [-2.46, 4.46, 28.7], [-3.6, 4.47, 27.24], [-1.69, 5.96, 27.01], [-4.16, 6.0, 26.69], [-7.99, 1.41, 37.71], [-6.19, 5.98, 37.32], [-0.02, 5.98, 37.3], [-1.12, 5.98, 35.67], [-7.88, 1.41, 35.32], [-1.7, 1.41, 34.98], [-7.14, 5.98, 33.58], [-0.96, 5.98, 33.23], [-7.68, 1.41, 32.88], [-0.21, 1.41, 31.48], [-6.93, 5.98, 31.14], [-0.75, 5.98, 30.78], [-6.18, 1.41, 29.39], [-0.01, 1.41, 29.02], [-6.75, 5.97, 28.7], [-7.86, 5.97, 27.21], [-5.99, 1.42, 27.06], [-8.43, 1.4, 26.57], [-3.68, 2.94, 37.71], [-1.89, 1.41, 37.32], [-4.32, 1.42, 37.3], [-5.43, 1.41, 35.67], [-3.58, 2.94, 35.32], [-6.0, 2.94, 34.98], [-2.83, 1.41, 33.58], [-5.26, 1.42, 33.23], [-3.38, 2.94, 32.88], [-4.51, 2.94, 31.48], [-2.63, 1.42, 31.13], [-5.06, 1.41, 30.79], [-1.88, 2.93, 29.38], [-4.31, 2.94, 29.07], [-2.45, 1.42, 28.67], [-3.55, 1.44, 27.12], [-1.72, 3.0, 27.0], [-4.18, 2.95, 26.69]], "relaxed_positions_A": [[-4.31, 5.62, 7.82], [-2.15, 4.4, 7.09], [-2.15, 3.06, 9.35], [-4.31, 1.53, 9.45], [-4.3, 6.07, 11.6], [-2.15, 4.55, 11.56], [-2.15, 3.04, 13.72], [-4.3, 1.52, 13.72], [-4.3, 0.0, 15.87], [-2.15, 4.56, 15.87], [-2.15, 3.04, 18.03], [-4.3, 1.52, 18.03], [-4.31, 0.09, 20.25], [-2.17, 4.64, 20.11], [-2.11, 3.03, 22.12], [-4.23, 1.53, 22.47], [-4.24, 5.83, 24.5], [-1.94, 4.47, 24.41], [-0.01, 5.62, 7.82], [-6.46, 4.4, 7.09], [-6.46, 3.06, 9.35], [-0.0, 1.53, 9.45], [-8.61, 6.07, 11.6], [-6.45, 4.55, 11.56], [-6.45, 3.04, 13.72], [0.0, 1.52, 13.72], [0.0, 0.0, 15.87], [-6.45, 4.56, 15.87], [-6.45, 3.04, 18.03], [0.0, 1.52, 18.03], [-8.56, 6.05, 20.16], [-6.4, 4.56, 20.16], [-6.42, 2.98, 22.27], [0.0, 1.54, 22.25], [-8.61, 0.42, 24.62], [-6.56, 4.72, 24.2], [-7.95, 4.45, 37.74], [-6.16, 2.92, 37.35], [0.02, 2.93, 37.32], [-1.09, 2.92, 35.7], [-7.84, 4.45, 35.34], [-1.66, 4.45, 35.01], [-7.1, 2.92, 33.61], [-0.93, 2.93, 33.26], [-7.65, 4.45, 32.91], [-0.17, 4.45, 31.51], [-6.92, 2.92, 31.17], [-0.74, 2.92, 30.81], [-6.2, 4.44, 29.42], [-0.03, 4.44, 29.12], [-6.78, 2.92, 28.71], [-7.9, 2.91, 27.1], [-6.07, 4.43, 27.05], [-8.49, 4.44, 26.79], [-3.65, 5.97, 37.74], [-1.85, 4.45, 37.35], [-4.29, 4.45, 37.32], [-5.39, 4.45, 35.7], [-3.54, 5.97, 35.34], [-5.97, 5.97, 35.01], [-2.8, 4.45, 33.61], [-5.23, 4.45, 33.26], [-3.34, 5.97, 32.91], [-4.48, 5.97, 31.51], [-2.61, 4.45, 31.16], [-5.04, 4.45, 30.81], [-1.89, 5.97, 29.4], [-4.33, 5.97, 29.07], [-2.47, 4.45, 28.72], [-3.63, 4.45, 27.24], [-1.75, 5.94, 27.04], [-4.2, 5.98, 26.69], [-7.95, 1.4, 37.74], [-6.16, 5.97, 37.35], [0.02, 5.97, 37.32], [-1.09, 5.97, 35.7], [-7.84, 1.4, 35.34], [-1.66, 1.4, 35.01], [-7.1, 5.97, 33.61], [-0.93, 5.97, 33.26], [-7.65, 1.4, 32.91], [-0.17, 1.4, 31.51], [-6.91, 5.97, 31.17], [-0.74, 5.97, 30.81], [-6.19, 1.4, 29.4], [-0.04, 1.4, 29.02], [-6.77, 5.97, 28.72], [-7.89, 5.96, 27.21], [-6.04, 1.41, 27.08], [-8.46, 1.38, 26.58], [-3.65, 2.92, 37.74], [-1.85, 1.4, 37.35], [-4.29, 1.4, 37.32], [-5.39, 1.4, 35.7], [-3.54, 2.92, 35.34], [-5.97, 2.92, 35.01], [-2.8, 1.4, 33.61], [-5.23, 1.4, 33.26], [-3.34, 2.92, 32.91], [-4.48, 2.92, 31.51], [-2.62, 1.4, 31.17], [-5.04, 1.4, 30.81], [-1.89, 2.92, 29.4], [-4.33, 2.93, 29.1], [-2.46, 1.41, 28.69], [-3.6, 1.43, 27.07], [-1.77, 2.97, 27.02], [-4.22, 2.94, 26.71]], "largest_force_eV_per_A": 0.078}, "run_times": ["structure search with the learned potential PET-MAD and D3 (108 atoms): 181 s on 16 vCPUs (AMD EPYC).", "r²SCAN+rVV10 potentials and edges of a bulk crystal in our DFT code (2 atoms): 4 s on 16 vCPUs (AMD EPYC).", "HSE06 band edges of a bulk crystal in our DFT code (2 atoms): 26 s on 16 vCPUs (Intel Xeon).", "r²SCAN+rVV10 relaxation of a slab in our DFT code, 3 runs (36 to 108 atoms): 45 to 215 s each on 16 vCPUs (Intel Xeon).", "r²SCAN+rVV10 single point of a slab in our DFT code, 3 runs (36 to 108 atoms): 57 to 218 s each on 16 vCPUs (Intel Xeon)."]}